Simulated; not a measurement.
{"series": "Ordered monolayers: R–OH → RO* + H*; bare hexagonal La₂O₃(0001); 2.99 molecules per nm²", "what_changes": "the tail", "about": "These values are gathered from the members' own records, and the series may have further members that aren't given here. A pair of members is compared in the methods that have both. The methods disagree on it if two put it in opposite orders, each by more than any stated margin, and it's otherwise too close to tell if one is within that margin. Signs are counted likewise. A percentage is null where the mean size is within the margin. Agreement between methods doesn't show that they're right.", "quantities": [{"quantity": "the energy of the equation, per molecule, in eV", "methods_and_checks": ["Plane-wave PAW DFT in VASP 6.6.1, at 0 K with no vibrations. rev-vdW-DF2 relaxed the structures, and r²SCAN+rVV10, optB88-vdW and BEEF-vdW are single points on those. These calculations missed our marks against measured monolayers, as their changes of work function are off by 69 to 87%, mostly too negative, and their energies are unchecked. A second, harder search of 55 random layers found a packing over 0.1 eV lower for 3 of them, by up to 0.3 eV (16%). It moved their changes of work function, which depend strongly on the packing, by about 0.14 eV (12%) on average, and by up to 1.6 eV."], "members": [{"member": "R = butyl", "note": "One of the face's O has moved by 2.2 Å under the layer, and the values include that change of the face.", "rev-vdW-DF2": -1.38, "r²SCAN+rVV10": -1.59, "optB88-vdW": -1.57, "BEEF-vdW": -1.02}, {"member": "R = phenyl", "note": "One of the face's O has moved by 1.0 Å under the layer, and the values include that change of the face.", "rev-vdW-DF2": -1.67, "r²SCAN+rVV10": -1.89, "optB88-vdW": -1.85, "BEEF-vdW": -1.39}, {"member": "R = octyl", "note": "One of the face's O has moved by 2.2 Å under the layer, and the values include that change of the face.", "rev-vdW-DF2": -1.68, "r²SCAN+rVV10": -1.86, "optB88-vdW": -2.0, "BEEF-vdW": -1.32}, {"member": "R = 1H,1H,2H,2H-perfluorodecyl", "note": "One of the face's O has moved by 1.1 Å under the layer, and the values include that change of the face.", "rev-vdW-DF2": -1.81, "r²SCAN+rVV10": -2.17, "optB88-vdW": -2.35, "BEEF-vdW": -1.69}, {"member": "R = dodecyl", "note": "One of the face's O has moved by 2.2 Å under the layer, and the values include that change of the face.", "rev-vdW-DF2": -2.01, "r²SCAN+rVV10": -2.21, "optB88-vdW": -2.47, "BEEF-vdW": -1.53}, {"member": "R = octadecyl", "note": "One of the face's O has moved by 2.1 Å under the layer, and the values include that change of the face.", "rev-vdW-DF2": -2.56, "r²SCAN+rVV10": -2.77, "optB88-vdW": -3.22, "BEEF-vdW": -1.97}], "agreement": {"margin": 0.1, "all methods": {"on_each_member's_sign": {"agree": 6, "disagree": 0}, "on_each_pair's_order": {"agree": 13, "disagree": 1, "too_close_to_tell": 1}}, "r²SCAN+rVV10 against rev-vdW-DF2": {"on_each_member's_sign": {"agree": 6, "disagree": 0}, "on_each_pair's_order": {"agree": 13, "disagree": 0, "too_close_to_tell": 2}, "mean_difference": -0.23, "mean_absolute_difference_as_percent_of_the_mean_size": 12.4, "mean_absolute_difference_in_changes_between_members_as_percent_of_their_mean_size": 13.6}, "optB88-vdW against rev-vdW-DF2": {"on_each_member's_sign": {"agree": 6, "disagree": 0}, "on_each_pair's_order": {"agree": 14, "disagree": 0, "too_close_to_tell": 1}, "mean_difference": -0.392, "mean_absolute_difference_as_percent_of_the_mean_size": 21.2, "mean_absolute_difference_in_changes_between_members_as_percent_of_their_mean_size": 50.9}, "BEEF-vdW against rev-vdW-DF2": {"on_each_member's_sign": {"agree": 6, "disagree": 0}, "on_each_pair's_order": {"agree": 13, "disagree": 1, "too_close_to_tell": 1}, "mean_difference": 0.365, "mean_absolute_difference_as_percent_of_the_mean_size": 19.7, "mean_absolute_difference_in_changes_between_members_as_percent_of_their_mean_size": 41.8}}}, {"quantity": "the change of work function, in eV", "methods_and_checks": ["Plane-wave PAW DFT in VASP 6.6.1, at 0 K with no vibrations. rev-vdW-DF2 relaxed the structures, and r²SCAN+rVV10, optB88-vdW and BEEF-vdW are single points on those. These calculations missed our marks against measured monolayers, as their changes of work function are off by 69 to 87%, mostly too negative, and their energies are unchecked. A second, harder search of 55 random layers found a packing over 0.1 eV lower for 3 of them, by up to 0.3 eV (16%). It moved their changes of work function, which depend strongly on the packing, by about 0.14 eV (12%) on average, and by up to 1.6 eV."], "members": [{"member": "R = butyl", "note": "One of the face's O has moved by 2.2 Å under the layer, and the values include that change of the face.", "rev-vdW-DF2": -1.09, "r²SCAN+rVV10": -1.03, "optB88-vdW": -1.08, "BEEF-vdW": -1.01}, {"member": "R = phenyl", "note": "One of the face's O has moved by 1.0 Å under the layer, and the values include that change of the face.", "rev-vdW-DF2": -0.54, "r²SCAN+rVV10": -0.47, "optB88-vdW": -0.53, "BEEF-vdW": -0.42}, {"member": "R = octyl", "note": "One of the face's O has moved by 2.2 Å under the layer, and the values include that change of the face.", "rev-vdW-DF2": -1.12, "r²SCAN+rVV10": -1.06, "optB88-vdW": -1.12, "BEEF-vdW": -1.05}, {"member": "R = 1H,1H,2H,2H-perfluorodecyl", "note": "One of the face's O has moved by 1.1 Å under the layer, and the values include that change of the face.", "rev-vdW-DF2": -0.48, "r²SCAN+rVV10": -0.4, "optB88-vdW": -0.47, "BEEF-vdW": -0.38}, {"member": "R = dodecyl", "note": "One of the face's O has moved by 2.2 Å under the layer, and the values include that change of the face.", "rev-vdW-DF2": -0.97, "r²SCAN+rVV10": -0.91, "optB88-vdW": -0.96, "BEEF-vdW": -0.89}, {"member": "R = octadecyl", "note": "One of the face's O has moved by 2.1 Å under the layer, and the values include that change of the face.", "rev-vdW-DF2": -0.93, "r²SCAN+rVV10": -0.87, "optB88-vdW": -0.93, "BEEF-vdW": -0.86}], "agreement": {"margin": 0.3, "all methods": {"on_each_member's_sign": {"agree": 6, "disagree": 0}, "on_each_pair's_order": {"agree": 8, "disagree": 0, "too_close_to_tell": 7}}, "r²SCAN+rVV10 against rev-vdW-DF2": {"on_each_member's_sign": {"agree": 6, "disagree": 0}, "on_each_pair's_order": {"agree": 8, "disagree": 0, "too_close_to_tell": 7}, "mean_difference": 0.065, "mean_absolute_difference_as_percent_of_the_mean_size": 7.6, "mean_absolute_difference_in_changes_between_members_as_percent_of_their_mean_size": 2.7}, "optB88-vdW against rev-vdW-DF2": {"on_each_member's_sign": {"agree": 6, "disagree": 0}, "on_each_pair's_order": {"agree": 8, "disagree": 0, "too_close_to_tell": 7}, "mean_difference": 0.00667, "mean_absolute_difference_as_percent_of_the_mean_size": 0.8, "mean_absolute_difference_in_changes_between_members_as_percent_of_their_mean_size": 1.6}, "BEEF-vdW against rev-vdW-DF2": {"on_each_member's_sign": {"agree": 6, "disagree": 0}, "on_each_pair's_order": {"agree": 8, "disagree": 0, "too_close_to_tell": 7}, "mean_difference": 0.0867, "mean_absolute_difference_as_percent_of_the_mean_size": 10.1, "mean_absolute_difference_in_changes_between_members_as_percent_of_their_mean_size": 7.0}}}]}